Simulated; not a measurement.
{"material": "Fd-3m Ge(111) on R-3m Bi₂Se₃(0001)", "family": "junctions of semiconductors and insulators", "design": {"substrate": "Bi2Se3", "film": "Ge", "fit": 1}, "method": "One abrupt interface between two stoichiometric slabs in vacuum, at 0 K, with the film strained to the substrate. Indices are on the axes of each space group's standard setting. Each crystal was relaxed beforehand in r²SCAN+rVV10 in VASP. The learned potential PET-MAD ranked its faces and endings, and with D3 chose the arrangement, and but for magnetic metals and some other magnets set the film's thinning and inner displacements and each slab's far face, which DFT holds as they are. r²SCAN+rVV10 in our DFT code (PAW, 480 eV, dipole correction) relaxed up to 6 Å on each side of the interface, and the same atoms of each slab alone, for up to three pairs of endings. The values are those of the pair with the highest work of separation less the cost of its two cuts, which is the potential's less what the bare slabs gain in DFT. A bare slab of diamond, Si, Ge or SiC is then run again, as a single point, from parallel spins on its atoms that lack a fourth neighbour. If that lowers it by over 0.02 J/m², the joined cell is run from the same start. A cell that spin lowers by over 0.005 J/m², and leaves with a force of over 0.3 eV/Å, is relaxed again with it, and each cell's lowest state counts. That is done for the first pair of endings, and for any other that trails it by less than the first's bare slabs gain plus 0.15 J/m², and their ranking then counts each joined cell's gain too. Band edges are those of the unstrained bulk crystals in HSE06, plus any spin–orbit shift, lined up by the atoms' potentials in each slab's middle, and followed to the interface along any field there. The spin–orbit shifts of Bi₂Se₃ are HSE06's own, on that build. They're how far the whole zone's edges move, against the mean potential, when the coupling is turned on. The spin–orbit shifts of Ge are from r²SCAN in VASP.", "check_against_measurements": {"summary": "The valence offsets were compared with published measurements on 103 pairs, whatever face was measured, and the conduction offsets on 40, many of them derived from measured gaps. They were 0.91 and 0.93 eV off (root mean square). Half of the valence offsets were within 0.38 eV, but 19 missed by over 1 eV, and the worst by 3.9 eV. Sorted afterwards, those with a face that is said to be made neutral by a partly filled plane, or with a warning of a field, did no better than predicting no change, and those with a gap of over 6 eV were about 1.2 eV off. The work and the dipole are unchecked. About a fifth of the library was added after this comparison: most of its magnets, ordered alloys and semimetals, every crystal of over 24 atoms, and those with Pr, Nd or a noble gas.", "properties": {"valence offset": {"bar": "missed, with a mean error in a change of 0.92 eV, against a bar of 0.35 and 1.76 for predicting no change", "least_change_taken_as_resolved": "0.95 eV"}, "conduction offset": {"bar": "missed, with a mean error in a change of 0.70 eV, against a bar of 0.35 and 1.42 for predicting no change", "least_change_taken_as_resolved": "0.95 eV"}}}, "known_limit": "Our DFT code often warns that a k-mesh, which is shifted off Γ, lacks the crystal's symmetry. For 107 bulk crystals with that warning, the HSE06 gaps were within 0.1 eV of VASP's. Its effect on the slabs is untested.", "warnings": ["Nothing tests how far the two crystals would react in time, or whether this interface could be grown. Other faces, endings or oxygen contents can give very different values."], "caution": "Some of these results are doubtful; see the notes after them.", "substrate": {"formula": "Bi2Se3", "space_group": "R-3m", "lattice_lengths_A": [4.148, 4.148, 29.205], "face": "(0001)", "cells_in_the_ending": 1, "outer_planes_before_relaxing": "Se, Bi at 1.6 Å", "on_the_relaxed_bare_face": "each element's outermost atom lies at a depth of 0.0 Å for Se and 1.5 Å for Bi", "hse06_gap_eV": null, "r2scan_rvv10_gap_without_spin_orbit_coupling_eV": 0.57, "spin_orbit_coupling_included": true, "bare_ionisation_energy_eV": null, "bare_electron_affinity_eV": null}, "film": {"formula": "Ge", "space_group": "Fd-3m", "lattice_lengths_A": [5.658, 5.658, 5.658], "face": "(111)", "cells_in_the_ending": 1, "outer_planes_before_relaxing": "Ge, Ge at 0.8 Å", "note": "The lattice lengths are the unstrained crystal's, and the bare levels the strained film's.", "hse06_gap_eV": 0.67, "r2scan_rvv10_gap_without_spin_orbit_coupling_eV": 0.44, "spin_orbit_coupling_included": true, "bare_ionisation_energy_eV": 4.68, "bare_electron_affinity_eV": 4.01}, "fit": "1 cell of Ge(111) on 1 of Bi₂Se₃(0001), with [1-10] along [1-210], in 14.9 Å² and 30 atoms; the film is strained by +3.7% and +3.7% in the plane and −1.7% along its normal", "values": {"valence_offset_eV": null, "conduction_offset_eV": null, "work_of_separation_J_per_m2": null, "shortest_distance_across_A": null, "interface_dipole_eV": null, "alignment": null}, "standard_errors": {"valence_offset_eV": null, "conduction_offset_eV": null, "interface_dipole_eV": null}, "definitions": {"valence_offset_eV": "The film's valence edge less the substrate's.", "conduction_offset_eV": "The film's conduction edge less the substrate's.", "work_of_separation_J_per_m2": "The energy to part the interface into two relaxed slabs, with the film still strained.", "shortest_distance_across_A": "The shortest distance between an atom of the substrate and one of the film.", "interface_dipole_eV": "How far joining raises the film's levels against the substrate's, from where a common vacuum level puts them.", "standard_errors": "Rough allowances for tied endings, a field in a slab, charge in r²SCAN's bands or a semimetal's gap on the k-mesh. They aren't statistical, and leave out the method's own error."}, "search": ["Bi₂Se₃ ends, before relaxing and in one cell of its face, in Se, Bi at 1.6 Å", "Ge ends, before relaxing and in one cell of its face, in Ge, Ge at 0.8 Å", "the far face of Ge, away from the interface, is capped with hydrogen, which the count of atoms includes"], "other_endings": [], "bonding": null, "structure": {"cell_A": [[4.148, 0.0, 0.0], [-2.074, 3.592, 0.0], [0.0, 0.0, 64.0]], "symbols": "Se Bi Se Bi Se Se Bi Se Bi Se Se Bi Se Bi Se Ge Ge Ge Ge Ge Ge Ge Ge Ge Ge Ge Ge Ge Ge H", "substrate_atoms": 15, "positions_from_the_learned_potential_A": [[0.01, 0.01, 6.71], [2.08, 1.2, 8.25], [0.01, 2.4, 10.19], [-0.0, 0.0, 12.11], [2.07, 1.2, 13.66], [-0.0, 2.39, 16.41], [-0.0, 0.0, 17.97], [2.07, 1.2, 19.9], [-0.0, 2.39, 21.84], [0.0, 0.0, 23.4], [2.07, 1.2, 26.15], [-0.0, 2.39, 27.7], [2.07, 3.59, 29.74], [2.06, 1.19, 31.54], [-0.01, 2.39, 33.26], [2.09, 1.15, 55.74], [0.02, 2.35, 55.02], [0.02, 2.35, 52.57], [2.09, 3.55, 51.81], [2.09, 3.55, 49.35], [2.09, 1.15, 48.6], [2.09, 1.15, 46.14], [0.01, 2.35, 45.39], [0.01, 2.35, 42.93], [2.09, 3.55, 42.18], [2.09, 3.55, 39.72], [2.09, 1.16, 38.96], [2.09, 1.16, 36.48], [0.01, 2.36, 35.75], [2.09, 1.15, 57.29]], "relaxed_positions_A": [[0.01, 0.01, 6.71], [2.08, 1.2, 8.25], [0.01, 2.4, 10.19], [0.0, 0.0, 12.11], [2.07, 1.2, 13.66], [0.0, 2.39, 16.41], [0.0, 0.0, 17.97], [2.07, 1.2, 19.9], [0.0, 2.39, 21.84], [0.0, 0.0, 23.4], [2.07, 1.2, 26.15], [0.0, 2.39, 27.7], [2.07, 3.59, 29.7], [2.07, 1.2, 31.55], [-0.0, 2.39, 33.27], [2.1, 1.15, 55.82], [0.03, 2.35, 55.1], [0.03, 2.35, 52.65], [2.1, 3.55, 51.88], [2.1, 3.54, 49.43], [2.1, 1.15, 48.67], [2.1, 1.15, 46.22], [0.03, 2.35, 45.46], [0.03, 2.35, 43.01], [2.1, 3.55, 42.25], [2.1, 3.55, 39.79], [2.09, 1.16, 39.02], [2.1, 1.15, 36.55], [0.02, 2.35, 35.82], [2.1, 1.15, 57.37]], "largest_force_eV_per_A": 0.013}, "spins_of_the_dangling_bonds": ["from a start with parallel spins, and in our DFT code's spheres, the one atom with a dangling bond on Ge's joining face keeps 0.22 µB when it's bare, and next to none in the joined cell", "spin on the dangling bonds of its joining face lowers Ge's bare slab by 0.11 J/m²", "starting the dangling bonds with spin lowers the joined cell by next to nothing"], "notes_on_the_results": {"warnings": ["Over the whole zone, and with spin–orbit coupling, HSE06 leaves Bi₂Se₃ next to no gap, so it has no band edges to line up.", "Alone, the slab of Ge has states deep in its gap, as a face that isn't fully reconstructed does. Its bare levels, the dipole and the work may therefore be far from a real surface's, and so may the line-up where the crystals hardly bond.", "The dangling bonds' spins were started only in the collinear ways that the method names, on structures that were found without them. r²SCAN often favours magnetism too much, and the real face may have none."], "why_null": "Values of valence_offset_eV, conduction_offset_eV, interface_dipole_eV, alignment, work_of_separation_J_per_m2, shortest_distance_across_A, bonding, hse06_gap_eV, bare_ionisation_energy_eV and bare_electron_affinity_eV that aren't known to be sound are left out."}, "run_times": ["structure search with the learned potential PET-MAD and D3 (30 atoms): 74 s on 16 vCPUs (AMD EPYC).", "r²SCAN+rVV10 potentials and edges of a bulk crystal in our DFT code, 2 runs (2 to 5 atoms): 3 to 10 s each on 16 vCPUs (AMD EPYC, Intel Xeon).", "HSE06 band edges of a bulk crystal in our DFT code, 2 runs (2 to 5 atoms): 4 to 9 s each on 16 vCPUs (AMD EPYC).", "r²SCAN+rVV10 relaxation of a slab in our DFT code, 3 runs (15 to 30 atoms): 33 to 130 s each on 16 vCPUs (AMD EPYC, Intel Xeon).", "r²SCAN+rVV10 single point of a slab in our DFT code, 3 runs (15 to 30 atoms): 9 to 40 s each on 16 vCPUs (AMD EPYC, Intel Xeon).", "r²SCAN+rVV10 single point of a slab, from further starts of its spins, in our DFT code, 2 runs (15 to 30 atoms): 31 to 142 s each on 16 vCPUs (AMD EPYC, Intel Xeon).", "HSE06 band edges of Bi₂Se₃, at listed points and over the zone, in our DFT code (5 atoms): 15 s on 16 vCPUs (AMD EPYC).", "HSE06 band edges of Bi₂Se₃ over the zone, without and with spin–orbit coupling, each started from r²SCAN, in our DFT code (5 atoms): 351 s on 16 vCPUs (Intel Xeon).", "HSE06 band edges of Ge, at listed points and over the zone, in our DFT code (2 atoms): 8 s on 16 vCPUs (AMD EPYC)."]}